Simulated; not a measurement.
{"formula": "La3IrSb", "space_group": "Pnma", "property": "plasma frequency and Fermi velocity", "method": {"name": "r²SCAN+rVV10", "program": "The DFT code and BoltzTraP2 26.3.1", "known_error": "In our tests on 28 metals, its plasma frequencies missed the measured ones by 13% in the median and were mostly too high, most of all in the magnets Fe and FeSn, at 1.7 and 2.6 times the measured."}, "notes": ["BoltzTraP2 interpolated the bands from 444 irreducible k-points. The sums over the Fermi surface are at 300 K, without spin–orbit coupling. The plasma frequency is Drude's, unscreened. All electrons are taken to have one mean free path λ, which isn't calculated. Correlations that make electrons heavier are left out."], "caution": "The crystal's structure or ground state is in some doubt; see the notes after the results.", "structure": {"cell": {"a": 8.486, "b": 4.68, "c": 15.293}, "sites": [["La", "4c", 0.0319, 0.25, 0.1], ["La", "4c", 0.1403, 0.25, 0.5069], ["La", "4c", 0.3097, 0.25, 0.7838], ["Ir", "4c", 0.1791, 0.25, 0.938], ["Sb", "4c", 0.4133, 0.25, 0.1786]], "relaxed_in": "r²SCAN+rVV10", "starting_structure": "a guess, made by putting other elements into another crystal's structure, and relaxing or resizing it with learned potentials"}, "values": {"plasma_frequency_eV": 1.63, "rms_fermi_velocity_1e5_m_per_s": 1.94, "resistivity_times_mean_free_path_1e-16_ohm_m2": 37.8, "lowest_plasma_frequency_eV": 1.35, "highest_plasma_frequency_eV": 2.07, "resistivity_times_mean_free_path_along_best_axis_1e-16_ohm_m2": 24.1, "resistivity_times_mean_free_path_along_worst_axis_1e-16_ohm_m2": 54.6}, "ground_state": {"method": "r²SCAN+rVV10", "program": "dft", "energy_above_hull_meV_per_atom": 0, "magnetic_order": "none"}, "notes_on_the_results": {"notes": ["The plasma frequency is 2.07 eV along b, 1.38 along c and 1.35 along a, with a root mean square of 1.63. On their own k-mesh, these sums have 0.82 states per eV and atom at the Fermi level.", "The resistivity times λ is 24.1 × 10⁻¹⁶ Ω m² along b, 51.2 along a and 54.6 along c, with a harmonic mean of 37.8.", "The remaining notes are on the crystal's structure and ground state.", "Learned potentials relaxed some other structures of this formula and put them higher, and DFT didn't calculate them, so one may still be lower."]}, "run_times": {"this_property": ["r²SCAN+rVV10 single point with band energies, 7 runs (20 atoms, 80 k-points): from 66 s (bands at 36 k-points) to 3.0 min (bands at 320 k-points) on 16 vCPUs (Intel Xeon), summing to 14 min.", "BoltzTraP2, band interpolation and Boltzmann transport, 4 runs (20 atoms, 12 bands): from 2 s (180 irreducible k-points) to 4 s (444 irreducible k-points) on 4 vCPUs (AMD EPYC), summing to 12 s.", "Together these used 3.6 vCPU-hours."]}}